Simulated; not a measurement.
{"formula": "KOs2O8", "space_group": "P-1", "property": "magnetic ground state among collinear orders", "method": {"name": "r²SCAN+rVV10", "program": "dft", "known_error": "On oxides and halides that come out as metals without a U in our tests, it told rightly whether a magnet has a net moment or is an antiferromagnet in 25 of 44, and gave moments to 32 of 38 that have no magnetic order. Its competing phases and elements may have used any of our builds. Put on one zero, their energies agreed within 0.13 meV per atom in nine of ten, but about one magnetic run in fifty ended in another state."}, "notes": ["The moments are spins alone, and a site's is that within a sphere whose radius is about 0.4 of its atom's shortest bond.", "A label such as O1 counts that element's sites, in the structure's order.", "The values with spin–orbit coupling rest on a further run, with no atom moved and the spins started along c. All the others leave it out.", "The polarisation is averaged over about 0.1 eV.", "Without a U, r²SCAN+rVV10 can turn an insulating oxide or halide with moments into a metal.", "r²SCAN+rVV10 can give a metal moments that are too large, or that the real one lacks, and can choose the wrong order."], "caution": "Some of these results are doubtful; see the notes after them.", "structure": {"cell": {"a": 4.884, "b": 5.61, "c": 7.073, "alpha": 111.22, "beta": 106.8, "gamma": 91.1}, "sites": [["K", "1a", 0, 0, 0], ["Os", "2i", 0.4203, 0.3326, 0.6894], ["O", "2i", 0.2135, 0.6762, 0.243], ["O", "2i", 0.2709, 0.2921, 0.4257], ["O", "2i", 0.2733, 0.0718, 0.7169], ["O", "2i", 0.3615, 0.6278, 0.8512]], "relaxed_in": "r²SCAN+rVV10", "starting_structure": "a guess, made by putting other elements into another crystal's structure, and relaxing or resizing it with learned potentials"}, "values": {"magnetic_order": "ferromagnetic", "kind_of_order_is_decided_in_this_method": false, "net_moment_μB_per_formula_unit": 1.0, "magnetisation_T": 0.068, "site_moments_μB": {"Os": 0.16, "O1": 0.04, "O2": 0.04, "O4": 0.03, "O3": 0.05}, "spin_polarisation_at_fermi_level_percent": 99, "whole_band_gap_of_the_insulating_spin_eV": 3.5, "with_spin_orbit": {"sizes_of_spin_moments_μB": {"Os": 0.15}, "net_spin_moment_μB_per_formula_unit": 0.97}, "without_it_on_the_same_k_points": {"sizes_of_spin_moments_μB": {"Os": 0.16}, "net_spin_moment_μB_per_formula_unit": 1.0}, "list_of_orders": [{"order": "parallel spins", "energy_meV_per_magnetic_atom": 0}, {"order": "spins opposed in all of the Os–Os pairs at 4.88 Å", "energy_meV_per_magnetic_atom": 1.3}, {"order": "no moments", "energy_meV_per_magnetic_atom": 41}]}, "ground_state": {"method": "r²SCAN+rVV10", "program": "dft", "energy_above_hull_meV_per_atom": 13}, "notes_on_the_results": {"notes": ["By their coarse meshes of k-points, the list's energies can be several meV off.", "The crystal's relaxation began in space group P1 with 11 atoms in the primitive cell, and ended within 0.03 Å of the higher symmetry of space group P-1.", "The crystal's strongest bonds, judged by their lengths, formed layers before its relaxation, and now form a three-dimensional network.", "The magnetic order is undecided, since the lowest states are too close to rank with confidence. One of them has opposed spins and no net moment, and the values are for another.", "This is the lowest state found from 22 collinear starts. The list's distances and energies, per Os, are from rougher runs with fewer k-points, on the structure relaxed from parallel spins. With the two compared states relaxed and with the full k-points, the best other state lies 0.7 meV per Os higher.", "The ground state's Fermi level lies about 0.4 eV above a gap of about 3.0 eV, with 1 electron between them for every 11 atoms. It is a half-metal, with its gap in the minority spin."]}}